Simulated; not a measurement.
{"material": "R-3c InBO₃(10-11) on R-3c Ga₂O₃(01-12)", "family": "junctions of semiconductors and insulators", "design": {"substrate": "Ga2O3 R-3c", "film": "InBO3", "fit": 1}, "method": "One abrupt interface between two stoichiometric slabs in vacuum, at 0 K, with the film strained to the substrate. Indices are on the axes of each space group's standard setting. Each crystal was relaxed beforehand in r²SCAN+rVV10 in VASP. The learned potential PET-MAD ranked its faces and endings, and with D3 chose the arrangement, and but for magnetic metals and some other magnets set the film's thinning and inner displacements and each slab's far face, which DFT holds as they are. r²SCAN+rVV10 in our DFT code (PAW, 480 eV, dipole correction) relaxed up to 6 Å on each side of the interface, and the same atoms of each slab alone, for up to three pairs of endings. The values are those of the pair with the highest work of separation less the cost of its two cuts, which is the potential's less what the bare slabs gain in DFT. Band edges are those of the unstrained bulk crystals in HSE06, plus any spin–orbit shift from r²SCAN in VASP, lined up by the atoms' potentials in each slab's middle, and followed to the interface along any field there.", "check_against_measurements": {"summary": "The valence offsets were compared with published measurements on 103 pairs, whatever face was measured, and the conduction offsets on 40, many of them derived from measured gaps. They were 0.91 and 0.93 eV off (root mean square). Half of the valence offsets were within 0.38 eV, but 19 missed by over 1 eV, and the worst by 3.9 eV. Sorted afterwards, those with a face that is said to be made neutral by a partly filled plane, or with a warning of a field, did no better than predicting no change, and those with a gap of over 6 eV were about 1.2 eV off. The work and the dipole are unchecked. About a fifth of the library was added after this comparison: most of its magnets, ordered alloys and semimetals, every crystal of over 24 atoms, and those with Pr, Nd or a noble gas.", "properties": {"valence offset": {"bar": "missed, with a mean error in a change of 0.92 eV, against a bar of 0.35 and 1.76 for predicting no change", "least_change_taken_as_resolved": "0.95 eV"}, "conduction offset": {"bar": "missed, with a mean error in a change of 0.70 eV, against a bar of 0.35 and 1.42 for predicting no change", "least_change_taken_as_resolved": "0.95 eV"}}}, "known_limit": "Our DFT code often warns that a k-mesh, which is shifted off Γ, lacks the crystal's symmetry. For 107 bulk crystals with that warning, the HSE06 gaps were within 0.1 eV of VASP's. Its effect on the slabs is untested.", "warnings": ["Nothing tests how far the two crystals would react in time, or whether this interface could be grown. Other faces, endings or oxygen contents can give very different values."], "caution": "Some of these results are doubtful; see the notes after them.", "substrate": {"formula": "Ga2O3", "space_group": "R-3c", "lattice_lengths_A": [4.985, 4.985, 13.421], "face": "(01-12)", "cells_in_the_ending": 1, "outer_planes_before_relaxing": "O₂, Ga₂ at 0.3 Å, O₂ at 1.1 Å, Ga₂ at 1.9 Å", "on_the_relaxed_bare_face": "each element's outermost atom lies at a depth of 0.0 Å for O and 0.4 Å for Ga", "hse06_gap_eV": 4.63, "r2scan_rvv10_gap_without_spin_orbit_coupling_eV": 3.53, "spin_orbit_coupling_included": true, "bare_ionisation_energy_eV": 8.15, "bare_electron_affinity_eV": 3.52}, "film": {"formula": "InBO3", "space_group": "R-3c", "lattice_lengths_A": [4.84, 4.84, 15.442], "face": "(10-11)", "cells_in_the_ending": 2, "outer_planes_before_relaxing": "InO₂, B₂O₂ at 1.2 Å, In₂O₄ at 2.2 Å", "on_the_relaxed_bare_face": "each element's outermost atom lies at a depth of 0.0 Å for O, 0.5 Å for In and 1.0 Å for B", "note": "The lattice lengths are the unstrained crystal's, and the bare levels the strained film's.", "hse06_gap_eV": 4.76, "r2scan_rvv10_gap_without_spin_orbit_coupling_eV": 3.6, "spin_orbit_coupling_included": true, "bare_ionisation_energy_eV": 8.02, "bare_electron_affinity_eV": 3.26}, "fit": "2 cells of InBO₃(10-11) on 2 of Ga₂O₃(01-12), with [1-210] along [2-1-10], in 53.0 Å² and 190 atoms; the film is strained by +3.0% and −0.3% in the plane and −0.8% along its normal", "values": {"valence_offset_eV": 0.01, "conduction_offset_eV": 0.14, "work_of_separation_J_per_m2": 1.32, "shortest_distance_across_A": 1.95, "interface_dipole_eV": -0.12, "alignment": "between types I and II, as the two valence edges are nearly level"}, "standard_errors": {}, "definitions": {"valence_offset_eV": "The film's valence edge less the substrate's.", "conduction_offset_eV": "The film's conduction edge less the substrate's.", "work_of_separation_J_per_m2": "The energy to part the interface into two relaxed slabs, with the film still strained.", "shortest_distance_across_A": "The shortest distance between an atom of the substrate and one of the film.", "interface_dipole_eV": "How far joining raises the film's levels against the substrate's, from where a common vacuum level puts them."}, "search": ["the learned potential PET-MAD, with D3's dispersion, relaxed 32 placings, and has a work of separation of 1.27 J/m² for this one", "Ga₂O₃ ends, before relaxing and in one cell of its face, in O₂, Ga₂ at 0.3 Å, O₂ at 1.1 Å, Ga₂ at 1.9 Å", "InBO₃(10-11) is made neutral by a partly filled outer plane, and ends, before relaxing and in 2 cells of its face, in InO₂, B₂O₂ at 1.2 Å, In₂O₄ at 2.2 Å"], "other_endings": [], "bonding": "shortest distance across 1.95 Å (O–Ga, the film's atom first); contacts within 1.17 times their covalent radii and 0.7 Å of both atoms' shortest: O–Ga 3.8 per nm² at 1.95–2.00 Å, In–O 3.8 per nm² at 2.15–2.22 Å", "structure": {"cell_A": [[4.985, 0.0, 0.0], [0.0, 10.639, 0.0], [0.0, 0.0, 50.4]], "symbols": "O O Ga Ga O O Ga Ga O O O O Ga Ga O O Ga Ga O O O O Ga Ga O O Ga Ga O O O O Ga Ga O O Ga Ga O O O O Ga Ga O O Ga Ga O O O O Ga Ga O O Ga Ga O O O O Ga Ga O O Ga Ga O O O O Ga Ga O O Ga Ga O O O O Ga Ga O O Ga Ga O O O O Ga Ga O O Ga Ga O O O O In B O B O O O In In O O B O B O O O In In O O B O B O O O In In O O B O B O O O In In O O B O B O O O In In O O B O B O O O In In O O B O B O O O In In O O B O B O O O In In O O B O B O In O O", "substrate_atoms": 100, "positions_from_the_learned_potential_A": [[0.73, 3.52, 7.02], [1.76, 0.87, 7.02], [2.32, 2.64, 7.44], [0.18, 5.3, 7.44], [4.03, 1.43, 8.01], [3.45, 4.09, 8.01], [4.94, 2.93, 8.82], [2.54, 0.27, 8.82], [1.71, 2.19, 9.25], [0.78, 4.85, 9.25], [3.26, 0.43, 10.61], [4.22, 3.09, 10.6], [0.0, 4.99, 10.97], [2.49, 2.33, 10.98], [1.51, 3.79, 11.73], [0.98, 1.13, 11.73], [2.49, 5.26, 12.5], [4.99, 2.6, 12.5], [4.23, 4.5, 12.83], [3.25, 1.84, 12.83], [0.76, 2.76, 14.26], [1.74, 0.1, 14.26], [2.49, 2.0, 14.6], [4.99, 4.66, 14.6], [4.01, 0.81, 15.36], [3.47, 3.47, 15.36], [4.99, 2.28, 16.13], [2.49, 4.94, 16.13], [1.74, 1.52, 16.47], [0.76, 4.18, 16.47], [3.25, 5.1, 17.89], [4.23, 2.44, 17.89], [4.99, 4.33, 18.23], [2.49, 1.67, 18.23], [1.52, 3.14, 18.97], [0.98, 0.49, 18.97], [2.5, 4.6, 19.76], [4.97, 1.96, 19.73], [4.24, 3.85, 20.12], [3.24, 1.2, 20.1], [0.72, 2.07, 21.47], [1.78, 4.72, 21.5], [2.46, 1.4, 21.84], [0.05, 3.98, 21.91], [3.96, 0.09, 22.65], [3.48, 2.8, 22.72], [4.93, 1.59, 23.3], [2.48, 4.4, 23.47], [1.73, 0.8, 23.62], [0.89, 3.33, 23.71], [0.73, 8.84, 7.02], [1.76, 6.18, 7.02], [2.32, 7.96, 7.44], [0.18, 10.62, 7.44], [4.03, 6.75, 8.01], [3.45, 9.41, 8.01], [4.94, 8.25, 8.82], [2.54, 5.59, 8.82], [1.71, 7.51, 9.25], [0.78, 10.17, 9.25], [3.26, 5.75, 10.61], [4.22, 8.41, 10.6], [0.0, 10.3, 10.97], [2.49, 7.65, 10.98], [1.51, 9.11, 11.73], [0.98, 6.45, 11.73], [2.49, 10.58, 12.5], [4.99, 7.92, 12.5], [4.23, 9.82, 12.83], [3.25, 7.16, 12.83], [0.76, 8.08, 14.26], [1.74, 5.42, 14.26], [2.49, 7.32, 14.6], [4.99, 9.98, 14.6], [4.01, 6.13, 15.36], [3.47, 8.79, 15.36], [4.99, 7.6, 16.13], [2.49, 10.26, 16.13], [1.74, 6.84, 16.47], [0.76, 9.5, 16.47], [3.25, 10.42, 17.89], [4.23, 7.76, 17.89], [4.99, 9.65, 18.23], [2.49, 6.99, 18.23], [1.51, 8.46, 18.97], [0.99, 5.8, 18.98], [2.49, 9.92, 19.74], [0.01, 7.26, 19.74], [4.22, 9.17, 20.1], [3.27, 6.51, 20.12], [0.78, 7.42, 21.47], [1.7, 10.07, 21.46], [2.54, 6.65, 21.89], [4.97, 9.28, 21.87], [4.1, 5.45, 22.76], [3.52, 8.12, 22.71], [0.18, 6.97, 23.33], [2.39, 9.6, 23.23], [1.81, 6.17, 23.63], [0.79, 8.78, 23.73], [2.5, 0.84, 43.38], [0.27, 8.77, 42.88], [4.28, 10.58, 42.89], [1.89, 1.46, 42.34], [0.49, 1.6, 42.37], [4.39, 7.83, 42.22], [3.12, 7.66, 42.59], [3.43, 9.91, 41.11], [1.06, 4.3, 41.39], [4.36, 3.15, 41.13], [1.79, 8.42, 41.22], [2.59, 1.9, 41.21], [0.03, 7.23, 41.14], [4.28, 10.15, 40.08], [0.67, 10.13, 40.25], [1.76, 4.69, 40.31], [3.17, 4.75, 40.35], [0.07, 2.25, 39.34], [2.57, 7.63, 39.36], [1.86, 1.01, 39.22], [4.33, 6.29, 39.29], [3.67, 10.49, 38.91], [1.13, 5.03, 39.11], [4.35, 2.58, 38.2], [2.97, 2.62, 38.25], [1.85, 7.9, 38.21], [0.47, 7.92, 38.25], [1.15, 0.16, 37.35], [3.64, 5.48, 37.35], [1.85, 4.18, 37.21], [4.35, 9.5, 37.21], [0.06, 2.88, 37.07], [2.56, 8.2, 37.07], [1.86, 0.47, 36.2], [3.24, 0.47, 36.21], [4.35, 5.79, 36.2], [0.75, 5.79, 36.21], [2.56, 3.36, 35.34], [0.06, 8.68, 35.34], [4.35, 2.07, 35.2], [1.85, 7.39, 35.2], [1.15, 0.77, 35.06], [3.64, 6.09, 35.06], [1.85, 3.67, 34.2], [0.46, 3.67, 34.2], [4.34, 8.99, 34.2], [2.96, 8.99, 34.2], [3.64, 1.25, 33.34], [1.15, 6.57, 33.34], [4.35, 5.28, 33.2], [1.85, 10.6, 33.2], [2.56, 3.98, 33.05], [0.06, 9.3, 33.05], [4.35, 1.56, 32.19], [0.75, 1.56, 32.19], [1.86, 6.88, 32.19], [3.24, 6.88, 32.19], [0.06, 4.46, 31.33], [2.56, 9.78, 31.33], [1.85, 3.16, 31.19], [4.35, 8.48, 31.19], [3.64, 1.87, 31.05], [1.15, 7.19, 31.05], [4.35, 4.76, 30.19], [2.96, 4.75, 30.16], [1.86, 10.1, 30.2], [0.47, 10.05, 30.16], [1.2, 2.25, 29.4], [3.6, 7.65, 29.31], [1.83, 6.38, 29.14], [4.36, 1.02, 29.19], [0.09, 5.05, 29.05], [2.55, 10.44, 29.07], [1.86, 2.57, 28.24], [3.24, 2.57, 28.12], [4.22, 7.97, 28.09], [0.64, 7.91, 28.06], [2.61, 5.46, 27.34], [0.01, 0.16, 27.23], [4.36, 4.26, 27.18], [1.8, 9.5, 27.3], [1.08, 2.84, 27.16], [3.5, 8.35, 27.02], [1.93, 5.03, 26.22], [0.65, 5.3, 25.96], [4.19, 0.6, 26.21], [2.81, 0.39, 26.19], [1.83, 2.12, 25.32], [2.79, 4.15, 25.42], [4.67, 1.44, 25.23]], "relaxed_positions_A": [[0.73, 3.52, 7.02], [1.76, 0.87, 7.02], [2.32, 2.64, 7.44], [0.18, 5.3, 7.44], [4.03, 1.43, 8.01], [3.45, 4.09, 8.01], [4.94, 2.93, 8.82], [2.54, 0.27, 8.82], [1.71, 2.19, 9.25], [0.78, 4.85, 9.25], [3.26, 0.43, 10.61], [4.22, 3.09, 10.6], [0.0, 4.99, 10.97], [2.49, 2.33, 10.98], [1.51, 3.79, 11.73], [0.98, 1.13, 11.73], [2.49, 5.26, 12.5], [4.99, 2.6, 12.5], [4.23, 4.5, 12.83], [3.25, 1.84, 12.83], [0.76, 2.76, 14.26], [1.74, 0.1, 14.26], [2.49, 2.0, 14.6], [4.99, 4.66, 14.6], [4.01, 0.81, 15.36], [3.47, 3.47, 15.36], [4.99, 2.28, 16.13], [2.49, 4.94, 16.13], [1.74, 1.52, 16.47], [0.76, 4.18, 16.47], [3.25, 5.1, 17.89], [4.23, 2.44, 17.89], [4.99, 4.33, 18.23], [2.49, 1.67, 18.23], [1.52, 3.14, 18.97], [0.97, 0.49, 18.97], [2.51, 4.6, 19.76], [4.97, 1.96, 19.73], [4.24, 3.85, 20.12], [3.24, 1.2, 20.1], [0.72, 2.07, 21.46], [1.78, 4.72, 21.5], [2.46, 1.4, 21.84], [0.06, 3.99, 21.91], [3.96, 0.09, 22.64], [3.48, 2.8, 22.72], [4.93, 1.59, 23.3], [2.48, 4.4, 23.45], [1.73, 0.8, 23.62], [0.89, 3.33, 23.7], [0.73, 8.84, 7.02], [1.76, 6.18, 7.02], [2.32, 7.96, 7.44], [0.18, 10.62, 7.44], [4.03, 6.75, 8.01], [3.45, 9.41, 8.01], [4.94, 8.25, 8.82], [2.54, 5.59, 8.82], [1.71, 7.51, 9.25], [0.78, 10.17, 9.25], [3.26, 5.75, 10.61], [4.22, 8.41, 10.6], [0.0, 10.3, 10.97], [2.49, 7.65, 10.98], [1.51, 9.11, 11.73], [0.98, 6.45, 11.73], [2.49, 10.58, 12.5], [4.99, 7.92, 12.5], [4.23, 9.82, 12.83], [3.25, 7.16, 12.83], [0.76, 8.08, 14.26], [1.74, 5.42, 14.26], [2.49, 7.32, 14.6], [4.99, 9.98, 14.6], [4.01, 6.13, 15.36], [3.47, 8.79, 15.36], [4.99, 7.6, 16.13], [2.49, 10.26, 16.13], [1.74, 6.84, 16.47], [0.76, 9.5, 16.47], [3.25, 10.42, 17.89], [4.23, 7.76, 17.89], [4.99, 9.65, 18.23], [2.49, 6.99, 18.23], [1.51, 8.46, 18.97], [0.99, 5.8, 18.98], [2.49, 9.93, 19.73], [0.01, 7.26, 19.74], [4.22, 9.17, 20.1], [3.27, 6.51, 20.12], [0.79, 7.42, 21.47], [1.7, 10.07, 21.46], [2.54, 6.65, 21.89], [4.97, 9.28, 21.87], [4.1, 5.45, 22.75], [3.52, 8.12, 22.7], [0.19, 6.98, 23.33], [2.39, 9.61, 23.23], [1.82, 6.18, 23.63], [0.8, 8.78, 23.73], [2.49, 0.83, 43.36], [0.26, 8.77, 42.86], [4.27, 10.58, 42.87], [1.88, 1.46, 42.32], [0.48, 1.6, 42.35], [4.38, 7.83, 42.2], [3.11, 7.66, 42.57], [3.42, 9.9, 41.09], [1.05, 4.3, 41.37], [4.35, 3.14, 41.11], [1.78, 8.42, 41.2], [2.58, 1.9, 41.19], [0.02, 7.23, 41.11], [4.27, 10.15, 40.05], [0.66, 10.13, 40.22], [1.75, 4.69, 40.29], [3.16, 4.75, 40.33], [0.06, 2.25, 39.32], [2.56, 7.62, 39.34], [1.85, 1.01, 39.2], [4.32, 6.29, 39.27], [3.66, 10.48, 38.89], [1.12, 5.03, 39.08], [4.34, 2.58, 38.18], [2.96, 2.62, 38.23], [1.84, 7.9, 38.19], [0.46, 7.91, 38.23], [1.14, 0.16, 37.33], [3.63, 5.48, 37.33], [1.84, 4.18, 37.19], [4.34, 9.5, 37.19], [0.06, 2.88, 37.04], [2.55, 8.2, 37.04], [1.85, 0.46, 36.18], [3.23, 0.46, 36.18], [4.34, 5.78, 36.18], [0.74, 5.78, 36.18], [2.55, 3.36, 35.32], [0.05, 8.68, 35.32], [4.34, 2.07, 35.18], [1.85, 7.39, 35.18], [1.14, 0.77, 35.04], [3.63, 6.09, 35.04], [1.84, 3.67, 34.18], [0.45, 3.67, 34.18], [4.33, 8.99, 34.18], [2.95, 8.99, 34.18], [3.63, 1.25, 33.32], [1.14, 6.57, 33.32], [4.34, 5.27, 33.17], [1.84, 10.59, 33.17], [2.55, 3.98, 33.03], [0.06, 9.3, 33.03], [4.34, 1.56, 32.17], [0.74, 1.56, 32.17], [1.85, 6.88, 32.17], [3.23, 6.88, 32.17], [0.05, 4.46, 31.31], [2.55, 9.78, 31.31], [1.85, 3.16, 31.17], [4.34, 8.48, 31.17], [3.63, 1.86, 31.02], [1.14, 7.18, 31.02], [4.33, 4.76, 30.16], [2.95, 4.75, 30.14], [1.85, 10.1, 30.18], [0.46, 10.06, 30.14], [1.18, 2.25, 29.38], [3.59, 7.65, 29.3], [1.82, 6.37, 29.12], [4.35, 1.02, 29.17], [0.08, 5.05, 29.02], [2.54, 10.43, 29.04], [1.85, 2.57, 28.22], [3.23, 2.57, 28.1], [4.21, 7.97, 28.08], [0.63, 7.91, 28.05], [2.6, 5.46, 27.33], [0.0, 0.16, 27.22], [4.35, 4.25, 27.15], [1.79, 9.49, 27.28], [1.07, 2.85, 27.14], [3.49, 8.35, 27.0], [1.92, 5.05, 26.21], [0.64, 5.31, 25.94], [4.18, 0.6, 26.2], [2.8, 0.39, 26.17], [1.83, 2.12, 25.31], [2.79, 4.16, 25.42], [4.65, 1.45, 25.22]], "largest_force_eV_per_A": 0.06}, "notes_on_the_results": {"warnings": ["InBO₃'s bare levels, and so the dipole, are those of its partly filled plane, and may be far from a real surface's. So may the line-up, where the crystals hardly bond.", "The joined cell has rearranged, moving an atom of O in InBO₃ by 2.1 Å, and another search could end elsewhere.", "Alone, the slab of InBO₃ has rearranged, moving an atom of O by 2.3 Å, much as in the joined cell. Its bare levels are that slab's, and the work is measured against it."]}, "run_times": ["structure search with the learned potential PET-MAD and D3 (190 atoms): 934 s on 16 vCPUs (AMD EPYC).", "r²SCAN+rVV10 potentials and edges of a bulk crystal in our DFT code, 2 runs (10 atoms): 5 to 7 s each on 16 vCPUs (AMD EPYC, Intel Xeon).", "HSE06 band edges of a bulk crystal in our DFT code, 2 runs (10 atoms): 7 to 9 s each on 16 vCPUs (AMD EPYC, Intel Xeon).", "r²SCAN+rVV10 relaxation of a slab in our DFT code, 3 runs (90 to 190 atoms): 85 to 335 s each on 16 vCPUs (AMD EPYC).", "r²SCAN+rVV10 single point of a slab in our DFT code, 3 runs (90 to 190 atoms): 39 to 168 s each on 16 vCPUs (AMD EPYC)."]}